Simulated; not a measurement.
{"reaction": "Pt(MeCp)(CH3)3 + AlH3 → PtH(MeCp)(CH3)2 + AlH2(CH3)", "what": "Exchange of ligands in the gas: CH3 on Pt changes places with H on the Al of AlH3.", "abbreviations": {"MeCp": "methylcyclopentadienyl, C6H7"}, "about": "One reaction of two uncharged molecules in the gas. The first is a precursor for atomic layer or chemical vapour deposition, a fragment of one or the product of its earlier exchanges, and the other a co-reactant, etchant, by-product or radical that it may meet. Such reactions run where doses overlap, and are only analogues of those on a surface. The reaction was listed by rule, so the same pair may react faster in another way, and its molecules may never have been made. Each is taken as a monomer, though some, such as BH3 and many of Al's, dimerise. Formulas show which atoms are joined, and no multiple bonds.", "method": {"program": "PySCF 2.15.1, in Gaussian basis sets with density fitting. Elements beyond Kr have scalar-relativistic core potentials, and lighter ones no relativity.", "search": "The learned potential OrbMol-v2 searched each molecule's shapes, conformers and spins. It sought the path from random guesses with the bonds half made, and by drawing the free molecules together, and followed each saddle down on both sides. Isomers of one complex are taken to interconvert freely.", "structures": "The lowest few forms of each molecule and the lowest path's saddles were relaxed in ωB97X-D3(BJ), in def2-TZVP with def2-SVP on C and H. So were that path's intermediates, and the reactants' complex and the deepest one where the potential binds them by over 34 kJ/mol, in one whole spin. That functional also gave the harmonic vibrations (by finite differences), the dipoles, the Mayer bond orders and the Hirshfeld charges, whose free atoms are spherical, spin-restricted Hartree–Fock ones.", "energies": "Single points on those structures in def2-TZVPD, with no counterpoise correction. ωB97M-V is the main method, and each molecule has the spin that is lowest in it. Open shells are unrestricted, and so is a singlet saddle, pair's complex or molecule with a partly filled d shell, where ωB97X-D3(BJ) finds that lower. Those states were tested for stability only in that functional, from which the others start. The d⁰ molecules of Cr, Ru and Os were tested too, unless a doubt says otherwise, but are taken as open shells only where all four functionals prefer that by 8 kJ/mol or more, since exact exchange favours it. Other singlet molecules are restricted and untested. r²SCAN has no exact exchange, and usually puts barriers too low. Spin–orbit coupling is left out, but for the levels of free O, OH and halogen atoms, which are from separate first-order PBE0 runs in our DFT code.", "thermal_terms": "Ideal gases at 1 bar, of rigid rotors with unscaled harmonic vibrations, each in one conformer. The entropy of modes under about 100 cm⁻¹ is damped by Grimme's formula. All the methods share these terms.", "rates": "Transition-state theory from the free reactants over each saddle, with Eckart's tunnelling. That is in series with their meeting, as hard spheres 5 Å across, and with the products' parting, by detailed balance with such a meeting (or for a single product, with its falling apart at kT/h). They're forward rates, in the limit of high pressure, with any complex in a steady state. An error of 10 kJ/mol changes one eightfold at 300 °C. The shared entropies' error can be tenfold too, and isn't in the spread."}, "known_errors": ["Against measurements on small molecules, ωB97M-V missed three of our five marks. Its reaction enthalpies are off by 7 kJ/mol on average (8%) in 27 cases with no transition metal, which passed, and by 20 (24%) in 14 with one, which missed. Its 16 rates of abstraction are off threefold on average, which passed. Its 12 other rates are off twentyfold, and their changes between like cases by 106%, which missed. The worst are its only two of transition metals: Ti(NMe2)4 with NH3 is ten million times too slow, for no known reason, and Fe(CO)4 with H2, which changes spin, 20,000 times too fast. Its 20 activation energies are off by 7 kJ/mol (42%), which missed. In that order CCSD(T), which lacks that Ti case, is off by 6%, 16%, elevenfold, eightfold and 21%. Four more cases have no calculated rate. Nearly all the rates are of silanes and germanes, and none is of Mo, W, Ru, Rh or Ir, nor of an exchange between centres, a silylation, an addition to an oxo or a transfer of O.", "In 47 random cases with a rate, most of them small, a separate search from other random starts gave one over ten times higher in 1 (2%), by 300,000 times, and over ten times lower in 2.", "DFT refines only the potential's lowest saddle for a stage, unless that fails. "], "molecules": {"Pt(MeCp)(CH3)3": {"spin": "singlet", "reacting_bonds": ["Pt–C 2.05 Å, order 0.95"], "charges_e": ["Pt +0.49"], "dipole_D": 1.75, "symmetry_number": 1}, "AlH3": {"spin": "singlet", "reacting_bonds": ["Al–H 1.59 Å, order 0.95"], "charges_e": ["Al +0.49"], "dipole_D": 0.0, "symmetry_number": 6}, "PtH(MeCp)(CH3)2": {"spin": "singlet", "reacting_bonds": ["Pt–H 1.54 Å, order 0.87"], "charges_e": ["Pt +0.41"], "dipole_D": 1.85, "symmetry_number": 1}, "AlH2(CH3)": {"spin": "singlet", "reacting_bonds": ["Al–C 1.95 Å, order 1.07"], "charges_e": ["Al +0.52"], "dipole_D": 0.82, "symmetry_number": 2}}, "reaction_enthalpy_at_298_K_kJ_mol": {"ωB97M-V": -59.8, "PW6B95-D3(BJ)": -57.2, "PBE0-D3(BJ)": -59.9, "r²SCAN-D4": -59.6, "range": "2.7 kJ/mol, 5% of their mean size", "signs": "agree"}, "of_which_zero_point_kJ_mol": 3.2, "reaction_entropy_at_298_K_J_mol_K": 32.5, "ωB97M-V_reaction_free_energy_at_1_bar_kJ_mol": {"100 °C": -72.0, "200 °C": -75.3, "300 °C": -78.6, "400 °C": -82.0}, "paths": [{"whole_spin": "singlet", "tries": 196, "path": "The lowest that one search found. A lower one may exist.", "another_search": "Those tries were in two searches, and the other's path is 0.8 powers of ten slower at 300 °C in ωB97M-V.", "stages": [{"imaginary_mode_cm-1": "330i", "enthalpy_over_the_free_reactants_at_298_K_kJ_mol": {"signs": "agree"}, "of_which_zero_point_kJ_mol": 11.1, "entropy_at_298_K_J_mol_K": -169.0, "parting": ["Pt–C 2.12 Å, order 0.78", "Al–H 1.59 Å, order 0.78"], "forming": ["Pt–H 2.39 Å, order 0.12", "Al–C 2.36 Å, order 0.33"], "other_bonds_between_the_two": ["Pt–Al 2.81 Å, order 0.21"], "charge_on_the_first_reactants_atoms_e": 0.24, "structure_Å": "Pt 0.00 0.00 0.00; C 1.29 -1.60 0.05; H 1.11 -2.31 -0.77; H 2.33 -1.23 -0.03; H 1.17 -2.12 1.01; C 1.15 0.57 -1.59; H 2.05 1.06 -1.20; H 1.44 -0.30 -2.18; H 0.57 1.28 -2.21; C -1.20 -0.94 -1.47; H -2.17 -0.43 -1.58; H -1.39 -2.04 -1.50; H -0.64 -0.82 -2.40; C 0.24 0.14 3.67; H 1.14 0.52 4.17; H 0.41 -0.91 3.38; H -0.59 0.15 4.40; C -0.10 0.96 2.46; C 0.86 1.47 1.49; H 1.94 1.52 1.65; C 0.12 2.22 0.51; H 0.54 2.83 -0.29; C -1.25 1.95 0.72; H -2.07 2.34 0.12; C -1.37 1.23 1.97; H -2.31 0.89 2.40; Al -1.75 -2.14 0.49; H -3.30 -1.78 0.40; H -1.26 -3.62 0.15; H -0.94 -1.43 1.66"}, {"imaginary_mode_cm-1": "126i", "enthalpy_over_the_free_reactants_at_298_K_kJ_mol": {"ωB97M-V": -15.5, "PW6B95-D3(BJ)": -29.4, "PBE0-D3(BJ)": -34.5, "r²SCAN-D4": -44.9, "range": "29.4 kJ/mol, 95% of their mean size", "signs": "agree"}, "of_which_zero_point_kJ_mol": 11.3, "entropy_at_298_K_J_mol_K": -159.3, "parting": ["Pt–C 2.74 Å, order 0.19", "Al–H 1.84 Å, order 0.30"], "forming": ["Pt–H 1.62 Å, order 0.55", "Al–C 2.00 Å, order 0.91"], "other_bonds_between_the_two": ["Pt–Al 2.65 Å, order 0.32"], "charge_on_the_first_reactants_atoms_e": 0.14, "structure_Å": "Pt 0.00 0.00 0.00; C -1.30 -0.29 1.54; H -2.32 -0.14 1.16; H -1.19 -1.32 1.92; H -1.10 0.42 2.34; C 1.81 1.14 -1.71; H 2.08 0.17 -1.28; H 2.65 1.80 -1.47; H 1.77 0.97 -2.80; C 1.46 0.46 1.37; H 2.32 -0.18 1.11; H 1.13 0.22 2.39; H 1.75 1.52 1.31; C 2.56 -2.54 -1.33; H 2.66 -3.61 -1.08; H 3.11 -2.36 -2.26; H 3.06 -1.98 -0.52; C 1.13 -2.14 -1.45; C 0.51 -1.59 -2.56; H 0.99 -1.34 -3.50; C -0.86 -1.29 -2.22; H -1.60 -0.83 -2.88; C -1.12 -1.77 -0.93; H -2.09 -1.85 -0.46; C 0.16 -2.18 -0.36; H 0.27 -2.80 0.53; Al 0.25 2.31 -1.26; H -0.45 1.53 0.25; H -0.94 2.40 -2.32; H 0.65 3.63 -0.45"}], "lowest_complexes_found": [{"what": "the products' complex", "enthalpy_over_the_free_reactants_at_298_K_kJ_mol": {"ωB97M-V": -112.8, "PW6B95-D3(BJ)": -117.0, "PBE0-D3(BJ)": -118.4, "r²SCAN-D4": -116.6, "range": "5.6 kJ/mol, 5% of their mean size", "signs": "agree"}, "entropy_at_298_K_J_mol_K": -156.2, "parting": ["Pt–C 3.78 Å, order 0.00", "Al–H 2.04 Å, order 0.18"], "forming": ["Pt–H 1.56 Å, order 0.70", "Al–C 1.97 Å, order 1.05"], "other_bonds_between_the_two": ["Pt–Al 2.80 Å, order 0.28"], "charge_on_the_first_reactants_atoms_e": 0.12}, {"what": "the reactants' complex", "enthalpy_over_the_free_reactants_at_298_K_kJ_mol": {"ωB97M-V": -66.0, "PW6B95-D3(BJ)": -74.7, "PBE0-D3(BJ)": -83.8, "r²SCAN-D4": -91.3, "range": "25.3 kJ/mol, 32% of their mean size", "signs": "agree"}, "entropy_at_298_K_J_mol_K": -166.1, "parting": ["Pt–C 2.03 Å, order 0.99", "Al–H 1.69 Å, order 0.47"], "forming": ["Pt–H 1.72 Å, order 0.44", "Al–C 3.41 Å, order 0.00"], "other_bonds_between_the_two": ["Pt–Al 2.85 Å, order 0.23", "C–Al 2.71 Å, order 0.12", "C–Al 2.10 Å, order 0.57"], "charge_on_the_first_reactants_atoms_e": 0.18}, {"what": "an intermediate with both the old and the new bonds", "enthalpy_over_the_free_reactants_at_298_K_kJ_mol": {"ωB97M-V": -23.4, "PW6B95-D3(BJ)": -31.8, "PBE0-D3(BJ)": -44.3, "r²SCAN-D4": -53.9, "range": "30.5 kJ/mol, 80% of their mean size", "signs": "agree"}, "entropy_at_298_K_J_mol_K": -157.7, "parting": ["Pt–C 2.21 Å, order 0.53", "Al–H 1.75 Å, order 0.43"], "forming": ["Pt–H 1.73 Å, order 0.45", "Al–C 2.19 Å, order 0.52"], "other_bonds_between_the_two": ["Pt–Al 2.49 Å, order 0.46", "H–Al 1.99 Å, order 0.15"], "charge_on_the_first_reactants_atoms_e": 0.14}]}], "rates": {"°C": [100, 200, 300, 400], "log10_rate_constant_cm3_per_molecule_and_s": {"ωB97M-V": [-19.7, -18.6, -17.8, -17.2], "PBE0-D3(BJ)": [-18.2, -17.3, -16.8, -16.3], "r²SCAN-D4": [-17.6, -16.9, -16.4, -16.0], "range": [2.1, 1.7, 1.4, 1.2]}, "ωB97M-V_log10_chance_per_collision": [-10.4, -9.3, -8.5, -8.0], "ωB97M-V_limited_at_300_°C_by": "a saddle", "ωB97M-V_tunnelling_factor_at_the_highest_saddle": [1.1, 1.0, 1.0, 1.0]}, "doubts": ["Some of these results are doubtful; see the notes after them."], "notes_on_the_results": {"doubts": ["The singlet saddle didn't converge in PW6B95-D3(BJ)."]}, "run_times": ["search over shapes, conformers and spins, with the learned potential OrbMol-v2 (26 atoms): 144 s on 16 vCPUs (AMD EPYC).", "ωB97X-D3(BJ) relaxations and vibrations, and single points in four functionals, in PySCF, 2 runs (23 to 26 atoms): 1,893 to 2,424 s each on 8 vCPUs (Intel Xeon).", "search over shapes, conformers and spins, with the learned potential OrbMol-v2, 3 runs (4 to 23 atoms): 13 to 124 s each on 4 vCPUs (AMD EPYC, Intel Xeon).", "ωB97X-D3(BJ) relaxations and vibrations, and single points in four functionals, in PySCF, 2 runs (4 to 7 atoms): 15 to 45 s each on 4 vCPUs (AMD EPYC).", "search for a reaction's path, with the learned potential OrbMol-v2, 2 runs (30 atoms): 953 to 1,588 s each on 16 vCPUs (AMD EPYC, Intel Xeon).", "ωB97X-D3(BJ) saddle search and vibrations, and single points in four functionals, in PySCF, 4 runs (30 atoms): 1,814 to 6,355 s each on 16 vCPUs (AMD EPYC, Intel Xeon).", "ωB97X-D3(BJ) relaxation of a complex, its vibrations, and single points in four functionals, in PySCF, 6 runs (30 atoms): 3,048 to 7,388 s each on 16 vCPUs (AMD EPYC, Intel Xeon)."]}